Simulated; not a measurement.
{"formula": "Zr10CuSn7", "space_group": "P-31m", "property": "Bader charges", "method": {"name": "r²SCAN, with Bader's analysis of the density", "program": "our DFT code", "known_error": "In our tests on over 100 crystals, our DFT code's and VASP's mean charges of an element differed by 0.01 e in the median, and by about 0.3 e at most, in perchlorates, where our DFT code's match a calculation with all the electrons."}, "notes": ["Sites are numbered by element in the order of the structure's list, and are given only where an element's atoms differ by 0.05 e or more.", "A Bader charge is not an oxidation state: in a salt it's usually smaller, and in an alloy it also counts how the atoms share the space.", "Our own script averages the atoms' charges, and gives any maximum of the density on a bond between two like atoms of a non-metal or metalloid to those atoms.", "Electrons between the atoms, as in an electride, count as an atom's unless the density has a maximum there.", "The values leave out spin–orbit coupling."], "values": {"mean_charges_e": {"Zr": 1.14, "Cu": -1.06, "Sn": -1.48}, "charges_of_unlike_sites_e": {"Zr1": 0.96, "Zr2": 0.97, "Zr3": 1.26, "Sn1": -1.13, "Sn2": -1.54}, "mean_basin_volumes_Å3": {"Zr": 17.0, "Cu": 18.5, "Sn": 28.9}}, "structure": {"cell": {"a": 8.728, "c": 5.919}, "sites": [["Zr", "2c", "1/3", "2/3", 0], ["Zr", "2d", "1/3", "2/3", 0.5], ["Zr", "6k", 0.2709, 0, 0.2381], ["Cu", "1a", 0, 0, 0], ["Sn", "1b", 0, 0, 0.5], ["Sn", "6k", 0.3863, 0, 0.746]], "relaxed_in": "r²SCAN", "starting_structure": "a guess, made by putting other elements into another crystal's structure, and relaxing or resizing it with learned potentials"}, "ground_state": {"method": "r²SCAN", "program": "our DFT code", "energy_above_hull_meV_per_atom": 0, "magnetic_order": "none"}, "run_times": {"this_property": ["Our DFT code, r²SCAN single point with Bader charges (18 atoms, 324 k-points): 18 s on 16 vCPUs (AMD EPYC)."]}}